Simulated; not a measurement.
{"reaction": "MoBr4 + SiH2Cl2 → MoBr3Cl + SiH2BrCl", "what": "Exchange of ligands in the gas: Br on Mo changes places with Cl on the Si of SiH2Cl2.", "about": "One reaction of two uncharged molecules in the gas. The first is a precursor for atomic layer or chemical vapour deposition, a fragment of one or the product of its earlier exchanges, and the other a co-reactant, etchant, by-product or radical that it may meet. Such reactions run where doses overlap, and are only analogues of those on a surface. The reaction was listed by rule, so the same pair may react faster in another way, and its molecules may never have been made. Each is taken as a monomer, though some, such as BH3 and many of Al's, dimerise. Formulas show which atoms are joined, and no multiple bonds.", "method": {"program": "PySCF 2.15.1, in Gaussian basis sets with density fitting. Elements beyond Kr have scalar-relativistic core potentials, and lighter ones no relativity.", "search": "The learned potential OrbMol-v2 searched each molecule's shapes, conformers and spins. It sought the path from random guesses with the bonds half made, and by drawing the free molecules together, and followed each saddle down on both sides. Isomers of one complex are taken to interconvert freely.", "structures": "The lowest few forms of each molecule and the lowest path's saddles were relaxed in ωB97X-D3(BJ), in def2-TZVP with def2-SVP on C and H. So were that path's intermediates, and the reactants' complex and the deepest one where the potential binds them by over 34 kJ/mol, in one whole spin. That functional also gave the harmonic vibrations (by finite differences), the dipoles, the Mayer bond orders and the Hirshfeld charges, whose free atoms are spherical, spin-restricted Hartree–Fock ones.", "energies": "Single points on those structures in def2-TZVPD, with no counterpoise correction. ωB97M-V is the main method, and each molecule has the spin that is lowest in it. Open shells are unrestricted, and so is a singlet saddle, pair's complex or molecule with a partly filled d shell, where ωB97X-D3(BJ) finds that lower. Those states were tested for stability only in that functional, from which the others start. The d⁰ molecules of Cr, Ru and Os were tested too, unless a doubt says otherwise, but are taken as open shells only where all four functionals prefer that by 8 kJ/mol or more, since exact exchange favours it. Other singlet molecules are restricted and untested. r²SCAN has no exact exchange, and usually puts barriers too low. Spin–orbit coupling is left out, but for the levels of free O, OH and halogen atoms, which are from separate first-order PBE0 runs in our DFT code.", "CCSD(T)": "On restricted Hartree–Fock orbitals with a frozen core, in def2-TZVPP, plus MP2's change on going to def2-QZVPP. It isn't extrapolated to a complete basis. Transition metals' outer s and p shells, and the d shells of Ga to Br and In to I, are correlated in these valence bases with no counterpoise correction, which overbinds their saddles and complexes (by up to 26 kJ/mol, or 39%, in a few tests in MP2).", "thermal_terms": "Ideal gases at 1 bar, of rigid rotors with unscaled harmonic vibrations, each in one conformer. The entropy of modes under about 100 cm⁻¹ is damped by Grimme's formula. All the methods share these terms.", "rates": "Transition-state theory from the free reactants over each saddle, with Eckart's tunnelling. That is in series with their meeting, as hard spheres 5 Å across, and with the products' parting, by detailed balance with such a meeting (or for a single product, with its falling apart at kT/h). They're forward rates, in the limit of high pressure, with any complex in a steady state. An error of 10 kJ/mol changes one eightfold at 300 °C. The shared entropies' error can be tenfold too, and isn't in the spread."}, "known_errors": ["Against measurements on small molecules, ωB97M-V missed three of our five marks. Its reaction enthalpies are off by 7 kJ/mol on average (8%) in 27 cases with no transition metal, which passed, and by 20 (24%) in 14 with one, which missed. Its 16 rates of abstraction are off threefold on average, which passed. Its 12 other rates are off twentyfold, and their changes between like cases by 106%, which missed. The worst are its only two of transition metals: Ti(NMe2)4 with NH3 is ten million times too slow, for no known reason, and Fe(CO)4 with H2, which changes spin, 20,000 times too fast. Its 20 activation energies are off by 7 kJ/mol (42%), which missed. In that order CCSD(T), which lacks that Ti case, is off by 6%, 16%, elevenfold, eightfold and 21%. Four more cases have no calculated rate. Nearly all the rates are of silanes and germanes, and none is of Mo, W, Ru, Rh or Ir, nor of an exchange between centres, a silylation, an addition to an oxo or a transfer of O.", "In 47 random cases with a rate, most of them small, a separate search from other random starts gave one over ten times higher in 1 (2%), by 300,000 times, and over ten times lower in 2.", "DFT refines only the potential's lowest saddle for a stage, unless that fails. "], "molecules": {"MoBr4": {"spin": "triplet", "other_spins_over_it_kJ_mol": {"singlet, as one determinant that mixes spins (⟨S²⟩ is 1.00 in ωB97M-V), so the pure spin's gap can be twice this": {"ωB97M-V": 33.7, "PW6B95-D3(BJ)": 31.6, "PBE0-D3(BJ)": 34.6, "r²SCAN-D4": 41.5}}, "reacting_bonds": ["Mo–Br 2.36 Å, order 1.17"], "charges_e": ["Mo +0.49"], "dipole_D": 0.0, "symmetry_number": 12}, "SiH2Cl2": {"spin": "singlet", "reacting_bonds": ["Si–Cl 2.04 Å, order 1.18"], "charges_e": ["Si +0.35"], "dipole_D": 1.23, "symmetry_number": 2}, "MoBr3Cl": {"spin": "triplet", "other_spins_over_it_kJ_mol": {"singlet, as one determinant that mixes spins (⟨S²⟩ is 1.00 in ωB97M-V), so the pure spin's gap can be twice this": {"ωB97M-V": 33.8, "PW6B95-D3(BJ)": 31.8, "PBE0-D3(BJ)": 34.7, "r²SCAN-D4": 41.7}}, "reacting_bonds": ["Mo–Cl 2.22 Å, order 1.13"], "charges_e": ["Mo +0.52"], "dipole_D": 0.12, "symmetry_number": 3}, "SiH2BrCl": {"spin": "singlet", "reacting_bonds": ["Si–Br 2.20 Å, order 1.18"], "charges_e": ["Si +0.33"], "dipole_D": 1.2, "symmetry_number": 1}}, "reaction_enthalpy_at_298_K_kJ_mol": {"ωB97M-V": 11.6, "PW6B95-D3(BJ)": 13.4, "PBE0-D3(BJ)": 11.8, "r²SCAN-D4": 11.9, "CCSD(T)": 15.2, "range": "3.6 kJ/mol, 28% of their mean size", "signs": "agree"}, "of_which_zero_point_kJ_mol": -0.2, "reaction_entropy_at_298_K_J_mol_K": 21.0, "ωB97M-V_reaction_free_energy_at_1_bar_kJ_mol": {"100 °C": 3.6, "200 °C": 1.2, "300 °C": -1.1, "400 °C": -3.5}, "paths": [{"whole_spin": "triplet", "tries": 192, "path": "The lowest found. A lower one may exist.", "stages": [{"saddle_between": "the reactants' complex and the products' complex, by descents in DFT", "imaginary_mode_cm-1": "130i", "enthalpy_over_the_free_reactants_at_298_K_kJ_mol": {"ωB97M-V": 77.8, "PW6B95-D3(BJ)": 71.7, "PBE0-D3(BJ)": 68.7, "r²SCAN-D4": 79.0, "range": "10.3 kJ/mol, 14% of their mean size", "signs": "agree"}, "of_which_zero_point_kJ_mol": 2.9, "entropy_at_298_K_J_mol_K": -167.7, "parting": ["Mo–Br 2.46 Å, order 0.80", "Si–Cl 2.31 Å, order 0.68"], "forming": ["Mo–Cl 2.50 Å, order 0.57", "Si–Br 2.52 Å, order 0.61"], "charge_on_the_first_reactants_atoms_e": 0.07, "spin_on_them": 1.93, "structure_Å": "Mo 0.00 0.00 0.00; Br -0.62 -1.42 1.92; Br -1.38 1.86 -0.45; Br 2.15 0.07 -0.98; Br -1.00 -1.55 -1.54; Cl 0.97 1.23 1.95; Si -0.31 0.37 3.66; H -1.50 1.15 3.34; H 0.72 0.97 4.53; Cl -0.93 -1.09 5.02"}], "lowest_complexes_found": [{"what": "the reactants' complex", "enthalpy_over_the_free_reactants_at_298_K_kJ_mol": {"ωB97M-V": -11.1, "PW6B95-D3(BJ)": -12.6, "PBE0-D3(BJ)": -10.2, "r²SCAN-D4": -2.1, "range": "10.5 kJ/mol, 117% of their mean size", "signs": "agree"}, "entropy_at_298_K_J_mol_K": -148.9, "parting": ["Mo–Br 2.38 Å, order 1.11", "Si–Cl 2.08 Å, order 0.99"], "forming": ["Mo–Cl 2.72 Å, order 0.33", "Si–Br 3.63 Å, order 0.00"], "charge_on_the_first_reactants_atoms_e": -0.12, "spin_on_them": 1.98}]}], "rates": {"°C": [100, 200, 300, 400], "log10_rate_constant_cm3_per_molecule_and_s": {"ωB97M-V": [-26.1, -23.6, -22.0, -20.8], "PW6B95-D3(BJ)": [-25.2, -22.9, -21.4, -20.3], "PBE0-D3(BJ)": [-24.8, -22.6, -21.1, -20.1], "r²SCAN-D4": [-26.3, -23.7, -22.1, -20.9], "range": [1.5, 1.1, 1.0, 0.8]}, "ωB97M-V_log10_chance_per_collision": [-16.5, -14.1, -12.4, -11.3], "ωB97M-V_limited_at_300_°C_by": "a saddle", "ωB97M-V_tunnelling_factor_at_the_highest_saddle": [1.0, 1.0, 1.0, 1.0]}, "run_times": ["search over shapes, conformers and spins, with the learned potential OrbMol-v2, 4 runs (5 atoms): 13 to 20 s each on 4 vCPUs (AMD EPYC, Intel Xeon).", "ωB97X-D3(BJ) relaxations and vibrations, and single points in four functionals, in PySCF, 2 runs (5 atoms): 2,196 to 6,673 s each on 16 vCPUs (AMD EPYC, Intel Xeon).", "ωB97X-D3(BJ) relaxations and vibrations, and single points in four functionals, in PySCF, 2 runs (5 atoms): 66 to 103 s each on 4 vCPUs (AMD EPYC).", "search for a reaction's path, with the learned potential OrbMol-v2, 2 runs (10 atoms): 142 to 341 s each on 16 vCPUs (AMD EPYC).", "ωB97X-D3(BJ) saddle search and vibrations, and single points in four functionals, in PySCF (10 atoms): 7,329 s on 16 vCPUs (AMD EPYC).", "ωB97X-D3(BJ) relaxation of a complex, its vibrations, and single points in four functionals, in PySCF (10 atoms): 4,883 s on 16 vCPUs (AMD EPYC).", "CCSD(T) in a triple-zeta basis, and MP2 in that and a quadruple-zeta one, in PySCF (5 atoms): 3,244 s on 32 vCPUs (Intel Xeon).", "CCSD(T) in a triple-zeta basis, and MP2 in that and a quadruple-zeta one, in PySCF, 2 runs (5 atoms): 63 to 89 s each on 4 vCPUs (AMD EPYC).", "CCSD(T) in a triple-zeta basis, and MP2 in that and a quadruple-zeta one, in PySCF (5 atoms): 6,082 s on 16 vCPUs (Intel Xeon)."]}